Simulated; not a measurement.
{"series": "Pairs of an interstitial H with a defect on a site of O in rhombohedral LaAlO3, at the charge 0", "what_changes": "the partner", "about": "These values are gathered from the members' own records, and the series may have further members that aren't given here. A pair of members is compared in the methods that have both. The methods disagree on it if two put it in opposite orders, each by more than any stated margin, and it's otherwise too close to tell if one is within that margin. Signs are counted likewise. A percentage is null where the mean size is within the margin. Agreement between methods doesn't show that they're right.", "quantities": [{"quantity": "the relaxation volume, in Å³", "methods_and_checks": ["Plane-wave PAW DFT, from supercells' stresses, with each method on its own lattice. Against measurements, and as a share of their mean size, HSE06 missed the volumes of 12 dopants in Si, Ge, GaAs and diamond by 20% on average, the pressure shifts of 16 levels in Si, Ge, GaAs and InP by 19%, and the traceless dipoles of 6 defects in Si and diamond by 26%, with every clear sign right. Most of those levels' shifts are largely the band's own. No other host was checked, and so no oxide or nitride."], "members": [{"member": "F on a site of O", "HSE06": 9.0, "DD-r²SCAN": 8.5, "r²SCAN": 8.6}, {"member": "N on a site of O", "HSE06": 5.2, "DD-r²SCAN": 5.2, "r²SCAN": 5.2}], "agreement": {"margin": 0.7, "all methods": {"on_each_member's_sign": {"agree": 2, "disagree": 0}, "on_each_pair's_order": {"agree": 1, "disagree": 0}}, "DD-r²SCAN against HSE06": {"on_each_member's_sign": {"agree": 2, "disagree": 0}, "on_each_pair's_order": {"agree": 1, "disagree": 0}, "mean_difference": -0.25, "mean_absolute_difference_as_percent_of_the_mean_size": 3.5, "mean_absolute_difference_in_changes_between_members_as_percent_of_their_mean_size": 13.2}, "r²SCAN against HSE06": {"on_each_member's_sign": {"agree": 2, "disagree": 0}, "on_each_pair's_order": {"agree": 1, "disagree": 0}, "mean_difference": -0.2, "mean_absolute_difference_as_percent_of_the_mean_size": 2.8, "mean_absolute_difference_in_changes_between_members_as_percent_of_their_mean_size": 10.5}}}]}